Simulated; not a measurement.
{"formula": "YAg6O8Cl", "space_group": "Fm-3m", "property": "Bader charges", "method": {"name": "r²SCAN, with Bader's analysis of the density", "program": "our DFT code", "known_error": "In our tests on over 100 crystals, our DFT code's and VASP's mean charges of an element differed by 0.01 e in the median, and by about 0.3 e at most, in perchlorates, where our DFT code's match a calculation with all the electrons."}, "notes": ["A Bader charge is not an oxidation state: in a salt it's usually smaller, and in an alloy it also counts how the atoms share the space.", "Our own script averages the atoms' charges, and gives any maximum of the density on a bond between two like atoms of a non-metal or metalloid to those atoms.", "Electrons between the atoms, as in an electride, count as an atom's unless the density has a maximum there."], "caution": "The crystal's structure or ground state is in some doubt; see the notes after the results.", "structure": {"cell": {"a": 9.896}, "sites": [["Ag", "24d", 0, 0.25, 0.25], ["Y", "4a", 0, 0, 0], ["Cl", "4b", 0.5, 0.5, 0.5], ["O", "32f", 0.139, 0.139, 0.139]], "relaxed_in": "r²SCAN", "starting_structure": "a guess, made by putting other elements into another crystal's structure, and relaxing or resizing it with learned potentials"}, "values": {"mean_charges_e": {"Ag": 1.05, "Y": 2.29, "Cl": -0.76, "O": -0.98}, "mean_basin_volumes_Å3": {"Ag": 16.9, "Y": 12.2, "Cl": 32.4, "O": 12.0}}, "ground_state": {"method": "r²SCAN", "program": "our DFT code", "energy_above_hull_meV_per_atom": 0, "magnetic_order": "none"}, "notes_on_the_results": {"notes": ["The remaining notes are on the crystal's structure and ground state.", "By the formula's charges, there are holes on its Ag or its anions, which r²SCAN may spread too far. So the real crystal may have moments or a gap, as most other salts with such holes do in our calculations."]}, "run_times": {"this_property": ["Our DFT code, r²SCAN single point with Bader charges (16 atoms, 7×7×7 k-mesh): 15 s on 4 vCPUs (Intel Xeon)."]}}